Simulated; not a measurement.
{"reaction": "Co(tmeda)Cl2 + SiH3 → Co(tmeda)Cl + SiH3Cl", "what": "Abstraction in the gas: SiH3 takes Cl from Co.", "abbreviations": {"tmeda": "tetramethylethylenediamine, C6H16N2"}, "about": "One reaction of two uncharged molecules in the gas. The first is a precursor for atomic layer or chemical vapour deposition, a fragment of one or the product of its earlier exchanges, and the other a co-reactant, etchant, by-product or radical that it may meet. Such reactions run where doses overlap, and are only analogues of those on a surface. The reaction was listed by rule, so the same pair may react faster in another way, and its molecules may never have been made. Each is taken as a monomer, though some, such as BH3 and many of Al's, dimerise. Formulas show which atoms are joined, and no multiple bonds.", "method": {"program": "PySCF 2.15.1, in Gaussian basis sets with density fitting. Elements beyond Kr have scalar-relativistic core potentials, and lighter ones no relativity.", "search": "The learned potential OrbMol-v2 searched each molecule's shapes, conformers and spins. It sought the path from random guesses with the bonds half made, and by drawing the free molecules together, and followed each saddle down on both sides. Isomers of one complex are taken to interconvert freely.", "structures": "The lowest few forms of each molecule and the lowest path's saddles were relaxed in ωB97X-D3(BJ), in def2-TZVP with def2-SVP on C and H. So were that path's intermediates, and the reactants' complex and the deepest one where the potential binds them by over 34 kJ/mol, in one whole spin. That functional also gave the harmonic vibrations (by finite differences), the dipoles, the Mayer bond orders and the Hirshfeld charges, whose free atoms are spherical, spin-restricted Hartree–Fock ones.", "energies": "Single points on those structures in def2-TZVPD, with no counterpoise correction. ωB97M-V is the main method, and each molecule has the spin that is lowest in it. Open shells are unrestricted, and so is a singlet saddle, pair's complex or molecule with a partly filled d shell, where ωB97X-D3(BJ) finds that lower. Those states were tested for stability only in that functional, from which the others start. The d⁰ molecules of Cr, Ru and Os were tested too, unless a doubt says otherwise, but are taken as open shells only where all four functionals prefer that by 8 kJ/mol or more, since exact exchange favours it. Other singlet molecules are restricted and untested. r²SCAN has no exact exchange, and usually puts barriers too low. Spin–orbit coupling is left out, but for the levels of free O, OH and halogen atoms, which are from separate first-order PBE0 runs in our DFT code.", "thermal_terms": "Ideal gases at 1 bar, of rigid rotors with unscaled harmonic vibrations, each in one conformer. The entropy of modes under about 100 cm⁻¹ is damped by Grimme's formula. All the methods share these terms.", "rates": "Transition-state theory from the free reactants over each saddle, with Eckart's tunnelling. That is in series with their meeting, as hard spheres 5 Å across, and with the products' parting, by detailed balance with such a meeting (or for a single product, with its falling apart at kT/h). They're forward rates, in the limit of high pressure, with any complex in a steady state. An error of 10 kJ/mol changes one eightfold at 300 °C. The shared entropies' error can be tenfold too, and isn't in the spread."}, "known_errors": ["Against measurements on small molecules, ωB97M-V missed three of our five marks. Its reaction enthalpies are off by 7 kJ/mol on average (8%) in 27 cases with no transition metal, which passed, and by 20 (24%) in 14 with one, which missed. Its 16 rates of abstraction are off threefold on average, which passed. Its 12 other rates are off twentyfold, and their changes between like cases by 106%, which missed. The worst are its only two of transition metals: Ti(NMe2)4 with NH3 is ten million times too slow, for no known reason, and Fe(CO)4 with H2, which changes spin, 20,000 times too fast. Its 20 activation energies are off by 7 kJ/mol (42%), which missed. In that order CCSD(T), which lacks that Ti case, is off by 6%, 16%, elevenfold, eightfold and 21%. Four more cases have no calculated rate. Nearly all the rates are of silanes and germanes, and none is of Mo, W, Ru, Rh or Ir, nor of an exchange between centres, a silylation, an addition to an oxo or a transfer of O.", "In 47 random cases with a rate, most of them small, a separate search from other random starts gave one over ten times higher in 1 (2%), by 300,000 times, and over ten times lower in 2.", "DFT refines only the potential's lowest saddle for a stage, unless that fails. "], "molecules": {"Co(tmeda)Cl2": {"spin": "quartet", "reacting_bonds": ["Co–Cl 2.21 Å, order 0.85"], "charges_e": ["Co +0.26"], "dipole_D": 8.75, "symmetry_number": 2}, "SiH3": {"spin": "doublet", "dipole_D": 0.01, "symmetry_number": 3}, "Co(tmeda)Cl": {"spin": "triplet", "charges_e": ["Co -0.02"], "dipole_D": 9.25, "symmetry_number": 1}, "SiH3Cl": {"spin": "singlet", "reacting_bonds": ["Si–Cl 2.05 Å, order 1.13"], "charges_e": ["Si +0.34"], "dipole_D": 1.34, "symmetry_number": 3}}, "reaction_enthalpy_at_298_K_kJ_mol": {"ωB97M-V": -51.9, "PW6B95-D3(BJ)": -43.0, "PBE0-D3(BJ)": -30.5, "r²SCAN-D4": -38.1, "range": "21.4 kJ/mol, 52% of their mean size", "signs": "agree"}, "of_which_zero_point_kJ_mol": 5.9, "reaction_entropy_at_298_K_J_mol_K": 12.9, "ωB97M-V_reaction_free_energy_at_1_bar_kJ_mol": {"100 °C": -56.5, "200 °C": -57.4, "300 °C": -58.2, "400 °C": -58.8}, "paths": [{"whole_spin": "triplet", "tries": 312, "path": "The lowest found. A lower one may exist.", "stages": [{"saddle_between": "the reactants' complex and the products' complex, by descents in DFT", "imaginary_mode_cm-1": "170i", "enthalpy_over_the_free_reactants_at_298_K_kJ_mol": {"ωB97M-V": -68.8, "PW6B95-D3(BJ)": -73.4, "PBE0-D3(BJ)": -62.5, "r²SCAN-D4": -86.5, "range": "24.0 kJ/mol, 33% of their mean size", "signs": "agree"}, "of_which_zero_point_kJ_mol": 10.1, "entropy_at_298_K_J_mol_K": -172.8, "parting": ["Co–Cl 2.35 Å, order 0.45"], "forming": ["Si–Cl 2.25 Å, order 0.70"], "other_bonds_between_the_two": ["Co–Si 2.44 Å, order 0.53"], "charge_on_the_first_reactants_atoms_e": -0.01, "spin_on_them": 2.09, "structure_Å": "Co 0.00 0.00 0.00; C 2.41 0.67 1.89; H 1.69 0.69 2.71; H 2.76 -0.36 1.76; H 3.27 1.31 2.16; N 1.76 1.14 0.66; C 1.28 2.51 0.86; H 2.12 3.20 1.05; H 0.58 2.53 1.71; H 0.71 2.86 -0.02; C 2.68 1.04 -0.48; H 3.48 1.80 -0.42; H 3.17 0.05 -0.42; C 1.95 1.17 -1.81; H 2.68 1.15 -2.64; H 1.44 2.14 -1.85; N 0.92 0.12 -1.97; C 1.53 -1.13 -2.43; H 2.01 -1.01 -3.42; H 0.76 -1.91 -2.50; H 2.29 -1.48 -1.71; C -0.08 0.56 -2.95; H -0.84 -0.23 -3.07; H 0.38 0.78 -3.93; H -0.60 1.46 -2.57; Cl 0.85 -2.04 0.78; Cl -1.88 1.12 0.09; Si -1.15 -2.13 -0.26; H -0.90 -3.55 -0.65; H -1.66 -1.54 -1.53; H -2.13 -2.10 0.84"}], "lowest_complexes_found": [{"what": "the products' complex", "enthalpy_over_the_free_reactants_at_298_K_kJ_mol": {"ωB97M-V": -121.7, "PW6B95-D3(BJ)": -117.7, "PBE0-D3(BJ)": -115.0, "r²SCAN-D4": -140.3, "range": "25.3 kJ/mol, 20% of their mean size", "signs": "agree"}, "entropy_at_298_K_J_mol_K": -160.8, "parting": ["Co–Cl 4.03 Å, order 0.03"], "forming": ["Si–Cl 2.10 Å, order 1.03"], "other_bonds_between_the_two": ["Co–Si 2.31 Å, order 0.61", "Co–H 1.61 Å, order 0.40"], "charge_on_the_first_reactants_atoms_e": -0.07, "spin_on_them": 2.02}, {"what": "the reactants' complex", "enthalpy_over_the_free_reactants_at_298_K_kJ_mol": {"ωB97M-V": -90.1, "PW6B95-D3(BJ)": -95.0, "PBE0-D3(BJ)": -88.1, "r²SCAN-D4": -108.1, "range": "20.0 kJ/mol, 21% of their mean size", "signs": "agree"}, "entropy_at_298_K_J_mol_K": -170.4, "parting": ["Co–Cl 2.21 Å, order 0.81"], "forming": ["Si–Cl 2.87 Å, order 0.13"], "other_bonds_between_the_two": ["Co–Si 2.32 Å, order 0.72", "Cl–Si 2.88 Å, order 0.13"], "charge_on_the_first_reactants_atoms_e": 0.06, "spin_on_them": 2.27}]}], "rates": {"°C": [100, 200, 300, 400], "log10_rate_constant_cm3_per_molecule_and_s": {"ωB97M-V": [-9.4, -9.3, -9.4, -9.9], "PW6B95-D3(BJ)": [-9.4, -9.3, -9.4, -9.6], "PBE0-D3(BJ)": [-9.4, -9.4, -9.7, -10.3], "r²SCAN-D4": [-9.4, -9.3, -9.3, -9.3], "range": [0.0, 0.1, 0.4, 1.0]}, "ωB97M-V_log10_chance_per_collision": [0.0, 0.0, -0.2, -0.6], "ωB97M-V_limited_at_300_°C_by": "the reactants' meeting, so this is only a ceiling, and the need to line up can make the real rate far lower", "ωB97M-V_tunnelling_factor_at_the_highest_saddle": [1.0, 1.0, 1.0, 1.0]}, "doubts": ["Some of these results are doubtful; see the notes after them."], "notes_on_the_results": {"doubts": ["A complex mixes spins (⟨S²⟩ is 2.21 in ωB97M-V, for 2), so one determinant describes it poorly, and nothing was projected out.", "Its highest saddle lies below the free reactants in electronic energy, where transition-state theory overstates the rate. No barrier was sought on the way into the complex before it."]}, "run_times": ["search over shapes, conformers and spins, with the learned potential OrbMol-v2, 2 runs (26 to 27 atoms): 81 to 89 s each on 16 vCPUs (AMD EPYC).", "ωB97X-D3(BJ) relaxations and vibrations, and single points in four functionals, in PySCF, 2 runs (26 to 27 atoms): 5,452 to 9,839 s each on 16 vCPUs (AMD EPYC).", "search over shapes, conformers and spins, with the learned potential OrbMol-v2, 2 runs (4 to 5 atoms): 12 s each on 4 vCPUs (AMD EPYC).", "ωB97X-D3(BJ) relaxations and vibrations, and single points in four functionals, in PySCF, 2 runs (4 to 5 atoms): 22 to 37 s each on 4 vCPUs (AMD EPYC).", "search for a reaction's path, with the learned potential OrbMol-v2, 2 runs (31 atoms): 2,287 to 5,338 s each on 16 vCPUs (AMD EPYC).", "ωB97X-D3(BJ) saddle search and vibrations, and single points in four functionals, in PySCF (31 atoms): 11,799 s on 16 vCPUs (AMD EPYC).", "ωB97X-D3(BJ) relaxation of a complex, its vibrations, and single points in four functionals, in PySCF, 2 runs (31 atoms): 10,768 to 14,859 s each on 16 vCPUs (AMD EPYC)."]}